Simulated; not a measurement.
{"formula": "K2SiTe3O12", "space_group": "R-3m", "property": "band gap", "method": {"name": "HSE06, without phonons or spin–orbit coupling, but for the values that name the coupling", "program": "dft", "known_error": "In our tests on 150 semiconductors to which it gave 1 to 4 eV, HSE06 missed the measured gap by 0.3 eV on average, and was up to about 1 eV too narrow in ionic ones."}, "notes": ["HSE06's band edges were sought on its k-mesh, at points where the ground state's bands lie at or near their edges, and where its own levels pointed to a narrower gap. So a place that symmetry doesn't fix is usually taken from those bands, and is only rough.", "The change that spin–orbit coupling makes to the gap is from HSE06 made self-consistent with it.", "Coordinates of k are in the reciprocal axes of the conventional cell."], "values": {"band_gap_eV": 2.87, "gap_type": "indirect", "valence_top_at": "near k = (0.14, 0.14, 1.5)", "conduction_bottom_at": "Γ", "least_direct_gap_eV": 3.01, "least_direct_gap_at": "Γ", "band_gap_with_spin_orbit_eV": 2.88, "least_direct_gap_with_spin_orbit_eV": 3.02}, "structure": {"cell": {"a": 7.083, "c": 16.441}, "sites": [["K", "6c", 0, 0, 0.3642], ["Si", "3a", 0, 0, 0], ["Te", "9d", 0.5, 0, 0.5], ["O", "18h", 0.1221, 0.8779, 0.9418], ["O", "18h", 0.132, 0.868, 0.1996]], "relaxed_in": "r²SCAN", "starting_structure": "a guess, made by putting other elements into another crystal's structure, and relaxing or resizing it with learned potentials"}, "ground_state": {"method": "r²SCAN", "program": "dft", "energy_above_hull_meV_per_atom": 0, "band_gap_eV": 1.82, "band_gap_with_spin_orbit_eV": 1.83, "magnetic_order": "none"}, "run_times": {"this_property": ["HSE06 single point with band energies, 2 runs (18 atoms): 9 s (16 k-points, bands at 1 k-point) and 21 s (50 k-points, bands at 3 k-points) on 16 vCPUs (AMD EPYC).", "HSE06+SOC single point with band energies (18 atoms, 16 k-points, bands at 1 k-point): 71 s on 16 vCPUs (AMD EPYC).", "Together these used 27 vCPU-minutes."]}}